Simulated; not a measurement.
{"series": "Wet etching by F⁻, with 6 further water molecules: SiF₃ bound to another Si through O", "what_changes": "the group that leaves", "about": "These values are gathered from the members' own records, and the series may have further members that aren't given here. A pair of members is compared in the methods that have both. The methods disagree on it if two put it in opposite orders, each by more than any stated margin, and it's otherwise too close to tell if one is within that margin. Signs are counted likewise. A percentage is null where the mean size is within the margin. Agreement between methods doesn't show that they're right.", "quantities": [{"quantity": "the free-energy barrier at 25 °C, in kJ/mol, as the largest rise from the separate reactants, their complex or an intermediate", "methods_and_checks": ["Each cluster is a free molecule, whose name gives the bond that breaks after a dash, or as atoms 1 and 2 of its SMILES, and one step's rate isn't a film's etch rate. The functionals' values are def2-TZVPD single points by PySCF 2.15.1, in SMD water unless another continuum is named, on B3LYP-D4's structures, which a learned potential proposed, and with B3LYP-D4's vibrations. Any CCSD(T) is Psi4 1.11's DLPNO, with MP2's correction to the basis limit and ωB97M-V's solvation. The separate reactants are the cluster alone, and the etchant with its waters, each at 1 mol/L but for water, which is pure. Every method's barrier is along the path whose top is the lowest found by ωB97M-V, though it may start from a minimum beside that path, and every method's highest free energy is on that same path, which needn't be the lowest by the other methods. These calculations missed their check against measurements. ωB97M-V's barriers are 13 kJ/mol (17%) off on average for molecules in water, and order 49 of 53 clearly different pairs rightly, but its differences are about as far off as the measured ones are large. Against films' etch rates it's 27 kJ/mol (30%) off for Si, Ge and their compounds, and 44 (54%) too low for metals' oxides. It orders only 24 of 35 clear pairs of films rightly, and wrongly makes nitride faster than silica in dilute HF, and Ge slower than Si in H₂O₂."], "members": [{"member": "SiF₃–OSiH₃", "note": "Associative. Its record lists a doubt.", "ωB97M-V": 34.2, "PBE0-D3(BJ)": 35.5, "r²SCAN-D4": 30.1, "LC-ωPBE-D3(BJ)": 38.6, "ωB97M-V in C-PCM": 36.2}, {"member": "SiF₃–OSi(OH)₃", "note": "Associative.", "ωB97M-V": 26.8, "PBE0-D3(BJ)": 33.0, "r²SCAN-D4": 28.1, "LC-ωPBE-D3(BJ)": 30.7, "ωB97M-V in C-PCM": 29.1}], "agreement": {"margin": 4.0, "all methods": {"on_each_member's_sign": {"agree": 2, "disagree": 0}, "on_each_pair's_order": {"agree": 0, "disagree": 0, "too_close_to_tell": 1}}, "PBE0-D3(BJ) against ωB97M-V": {"on_each_member's_sign": {"agree": 2, "disagree": 0}, "on_each_pair's_order": {"agree": 0, "disagree": 0, "too_close_to_tell": 1}, "mean_difference": 3.75, "mean_absolute_difference_as_percent_of_the_mean_size": 12.3, "mean_absolute_difference_in_changes_between_members_as_percent_of_their_mean_size": 66.2}, "r²SCAN-D4 against ωB97M-V": {"on_each_member's_sign": {"agree": 2, "disagree": 0}, "on_each_pair's_order": {"agree": 0, "disagree": 0, "too_close_to_tell": 1}, "mean_difference": -1.4, "mean_absolute_difference_as_percent_of_the_mean_size": 8.9, "mean_absolute_difference_in_changes_between_members_as_percent_of_their_mean_size": 73.0}, "LC-ωPBE-D3(BJ) against ωB97M-V": {"on_each_member's_sign": {"agree": 2, "disagree": 0}, "on_each_pair's_order": {"agree": 1, "disagree": 0}, "mean_difference": 4.15, "mean_absolute_difference_as_percent_of_the_mean_size": 13.6, "mean_absolute_difference_in_changes_between_members_as_percent_of_their_mean_size": 6.8}, "ωB97M-V in C-PCM against ωB97M-V": {"on_each_member's_sign": {"agree": 2, "disagree": 0}, "on_each_pair's_order": {"agree": 1, "disagree": 0}, "mean_difference": 2.15, "mean_absolute_difference_as_percent_of_the_mean_size": 7.0, "mean_absolute_difference_in_changes_between_members_as_percent_of_their_mean_size": 4.1}}}, {"quantity": "the path's highest free energy above the separate reactants at 25 °C, in kJ/mol", "methods_and_checks": ["Each cluster is a free molecule, whose name gives the bond that breaks after a dash, or as atoms 1 and 2 of its SMILES, and one step's rate isn't a film's etch rate. The functionals' values are def2-TZVPD single points by PySCF 2.15.1, in SMD water unless another continuum is named, on B3LYP-D4's structures, which a learned potential proposed, and with B3LYP-D4's vibrations. Any CCSD(T) is Psi4 1.11's DLPNO, with MP2's correction to the basis limit and ωB97M-V's solvation. The separate reactants are the cluster alone, and the etchant with its waters, each at 1 mol/L but for water, which is pure. Every method's barrier is along the path whose top is the lowest found by ωB97M-V, though it may start from a minimum beside that path, and every method's highest free energy is on that same path, which needn't be the lowest by the other methods. These calculations missed their check against measurements. ωB97M-V's barriers are 13 kJ/mol (17%) off on average for molecules in water, and order 49 of 53 clearly different pairs rightly, but its differences are about as far off as the measured ones are large. Against films' etch rates it's 27 kJ/mol (30%) off for Si, Ge and their compounds, and 44 (54%) too low for metals' oxides. It orders only 24 of 35 clear pairs of films rightly, and wrongly makes nitride faster than silica in dilute HF, and Ge slower than Si in H₂O₂."], "members": [{"member": "SiF₃–OSiH₃", "ωB97M-V": 34.2, "PBE0-D3(BJ)": 35.5, "r²SCAN-D4": 29.3, "LC-ωPBE-D3(BJ)": 38.6, "ωB97M-V in C-PCM": 36.2}, {"member": "SiF₃–OSi(OH)₃", "ωB97M-V": 16.7, "PBE0-D3(BJ)": 16.4, "r²SCAN-D4": 5.7, "LC-ωPBE-D3(BJ)": 24.0, "ωB97M-V in C-PCM": 13.4}], "agreement": {"margin": 4.0, "all methods": {"on_each_member's_sign": {"agree": 2, "disagree": 0}, "on_each_pair's_order": {"agree": 1, "disagree": 0}}, "PBE0-D3(BJ) against ωB97M-V": {"on_each_member's_sign": {"agree": 2, "disagree": 0}, "on_each_pair's_order": {"agree": 1, "disagree": 0}, "mean_difference": 0.5, "mean_absolute_difference_as_percent_of_the_mean_size": 3.1, "mean_absolute_difference_in_changes_between_members_as_percent_of_their_mean_size": 9.1}, "r²SCAN-D4 against ωB97M-V": {"on_each_member's_sign": {"agree": 2, "disagree": 0}, "on_each_pair's_order": {"agree": 1, "disagree": 0}, "mean_difference": -7.95, "mean_absolute_difference_as_percent_of_the_mean_size": 31.2, "mean_absolute_difference_in_changes_between_members_as_percent_of_their_mean_size": 34.9}, "LC-ωPBE-D3(BJ) against ωB97M-V": {"on_each_member's_sign": {"agree": 2, "disagree": 0}, "on_each_pair's_order": {"agree": 1, "disagree": 0}, "mean_difference": 5.85, "mean_absolute_difference_as_percent_of_the_mean_size": 23.0, "mean_absolute_difference_in_changes_between_members_as_percent_of_their_mean_size": 16.6}, "ωB97M-V in C-PCM against ωB97M-V": {"on_each_member's_sign": {"agree": 2, "disagree": 0}, "on_each_pair's_order": {"agree": 1, "disagree": 0}, "mean_difference": -0.65, "mean_absolute_difference_as_percent_of_the_mean_size": 10.4, "mean_absolute_difference_in_changes_between_members_as_percent_of_their_mean_size": 30.3}}}]}